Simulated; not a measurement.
{"property": "nucleation of a metal on a surface: a small cluster, flat against heaped", "metal": "Re", "atoms": 2, "substrate": "monolayer MoSe₂", "series": ["Re clusters on monolayer MoSe₂, by the number of atoms", "Clusters of 2 atoms on monolayer MoSe₂, by the metal", "Clusters of 2 Re atoms, by the substrate"], "slab": "It's one free-standing layer. Its cell has 48 atoms.", "method": "Plane-wave PAW DFT, with a dipole correction, a 2×2 k-mesh and 0.03 eV of Gaussian smearing, from which the energies are extrapolated to none. r²SCAN+rVV10 (cutoff 450 eV) chose the structures. PBEsol (420 eV) and rev-vdW-DF2 (420 eV) relaxed those again wherever they give a value, with no wider search. Each of these has its own lattice constant. HSE06+D3(BJ) (420 eV) gives single points on r²SCAN+rVV10's structures. In the DFT code each final energy had a search for lower electronic states with collinear spins, which doesn't try every magnetic order. There is no spin–orbit, zero-point or thermal term, and no vibrations were calculated. The free atom is in each method's lowest state, which needn't be the real atom's.", "search": "The learned potentials PET-MAD-S v1.6.0 and PET-OMat-S v1.0.0 (with D3) and a third one relaxed 350 random, grown and altered starts, and any that split or came within 4.3 Å of its periodic image was dropped. r²SCAN+rVV10 at 450 eV on a 1×1 k-mesh shifted off Γ began to relax 19 of their low structures, and went on with 8, of which 4 had the full settings. A potential also chose some of the relaxations' steps, but every structure here ends on DFT's own forces (at most 0.06 eV/Å, or 0.08 in the other relaxed methods).", "definitions": "A cluster is heaped if an atom sits on top of others, or stands over 1.2 Å above one and clearly further from the slab, so an upright one counts. Any other is called flat, and can be tilted, puckered or even three-dimensional. Either may be a saddle. One under which a bond of the slab has parted counts apart, as reacted. Reactions, alloying and defects weren't searched for. But for their difference, the energies are of the lower of flat and heaped, and a positive binding is a gain.", "known_errors": "This method missed our own marks against measurements. In r²SCAN+rVV10, dimers' binding on metals had a median error of 47% (0.09 eV; always guessing the measured median gives 34%), too strong in 6 of 14, with the right sign in 10 of 11 changes over 0.1 eV. Lone atoms' binding, nearly all on metals, had a median error of 26% (0.53 eV; always guessing the measured median gives 15%), too strong in 21 of 26, with the right sign in 48 of 62 changes over 0.1 eV. Whether the flat cluster of six is the lower gave the observed wetting in 50 of 59 pairs, and wrongly said 'wets' in 9 and 'does not wet' in 0, while guessing that metals alone are wetted gets 50. No nitride, silica or passivated face was among these. A search of twice the effort from another seed, on 25 random pairs of this sort, ended over 0.1 eV lower for 8 of 129 structures and as much higher for 1 (by at most 1.2 eV, or 11% of that one's binding against free atoms). It found 6 forms that the first hadn't, and missed 3. With a denser mesh (and a metal one layer thicker) or a wider sheet, the binding per atom of 12 clusters of four against free atoms moved by at most 0.09 eV (2%). Heaped less flat moved by at most 0.11 eV (10% of its mean size), but for one case whose new search missed the lowest heap, by 2.0 eV.", "doubts": ["Some of these results are doubtful; see the notes after them."], "note": "Its flat form's atoms differ in height by 0.8 Å, so that form isn't a level layer.", "energies_eV": {"heaped less flat, for the whole cluster (positive if flat is lower)": {"r²SCAN+rVV10": -0.64, "PBEsol": -0.51, "rev-vdW-DF2": -0.52, "HSE06+D3(BJ)": -0.66}, "binding per atom, against lone adatoms": {"r²SCAN+rVV10": 1.5, "PBEsol": 1.64, "rev-vdW-DF2": 1.74, "HSE06+D3(BJ)": 1.34}, "binding of the last atom, against a lone adatom": {"r²SCAN+rVV10": 3.0, "PBEsol": 3.27, "rev-vdW-DF2": 3.49, "HSE06+D3(BJ)": 2.69}, "energy per atom over the bulk metal": {"r²SCAN+rVV10": 5.17, "PBEsol": 5.21, "rev-vdW-DF2": 4.95}, "binding per atom, against free atoms": {"r²SCAN+rVV10": 2.79, "PBEsol": 3.57, "rev-vdW-DF2": 3.13, "HSE06+D3(BJ)": 2.59}}, "agreement_on_the_sign": {"heaped less flat, for the whole cluster (positive if flat is lower)": "all 4 methods agree", "binding per atom, against lone adatoms": "all 4 methods agree"}, "reacted_over_the_lowest_intact_in_r²SCAN+rVV10_eV": -3.29, "structures_in_r²SCAN+rVV10": {"surface_cell_ang": [[13.22, 0.0], [6.61, 11.44]], "flat": {"shape": "a line", "raised_atoms": 0, "distances_between_neighbours_ang": [2.14], "each_atom's_nearest_in_the_slab_ang": ["Se 2.42, Se 2.42", "Se 2.56"], "heights_over_the_clean_slab's_highest_atom_but_H_ang": [1.56, 2.38], "largest_move_of_a_slab_atom_but_H_ang": 0.22, "bader_charge_e": 0.55, "atoms'_Hirshfeld_moments_muB": [1.2, -1.7], "moment_of_the_cell_muB": 0.0, "highest_filled_and_lowest_empty_level_on_the_mesh_from_the_vacuum_eV": [-4.49, -4.13], "binding_within_the_cluster_lifted_off_and_frozen_eV": 3.04, "binding_of_that_frozen_cluster_to_the_slab_eV": 1.9, "distance_to_its_periodic_image_ang": 11.6, "atoms_from_its_middle_ang": ["Re 0.00 -0.99 -0.41", "Re 0.00 0.99 0.41"], "nearest_slab_atoms_ang": ["Se 1.87 -0.74 -1.93", "Se -1.87 -0.74 -1.93", "Se 0.00 2.08 -1.90", "Se 0.00 -3.58 -1.91", "Mo 0.00 -1.63 -3.55"]}, "heaped": {"shape": "a line", "raised_atoms": 1, "distances_between_neighbours_ang": [2.16], "each_atom's_nearest_in_the_slab_ang": ["Se 4.08", "Se 2.44, Se 2.44, Se 2.44"], "heights_over_the_clean_slab's_highest_atom_but_H_ang": [3.65, 1.49], "largest_move_of_a_slab_atom_but_H_ang": 0.12, "bader_charge_e": 0.41, "atoms'_Hirshfeld_moments_muB": [2.6, -0.5], "moment_of_the_cell_muB": 2.0, "highest_filled_and_lowest_empty_level_on_the_mesh_from_the_vacuum_eV": [-4.26, -3.9], "binding_within_the_cluster_lifted_off_and_frozen_eV": 2.98, "binding_of_that_frozen_cluster_to_the_slab_eV": 2.61, "distance_to_its_periodic_image_ang": 13.2, "atoms_from_its_middle_ang": ["Re 0.00 0.00 1.08", "Re 0.00 0.00 -1.08"], "nearest_slab_atoms_ang": ["Se 0.00 -1.99 -2.48", "Se 1.72 1.00 -2.48", "Se -1.73 1.00 -2.48", "Mo 0.00 0.00 -4.16"]}, "reacted": {"shape": "a line", "distances_between_neighbours_ang": [2.34], "each_atom's_nearest_in_the_slab_ang": ["Se 2.51, Mo 2.55, Mo 2.55, Se 2.70, Se 2.70", "Se 2.37, Se 2.44, Se 2.44"], "heights_over_the_clean_slab's_highest_atom_but_H_ang": [0.01, 1.09], "slab_bonds_parted": {"Mo–Se": 3}, "largest_move_of_a_slab_atom_but_H_ang": 2.56, "bader_charge_e": 0.72, "atoms'_Hirshfeld_moments_muB": [0.2, 0.8], "moment_of_the_cell_muB": 2.0, "highest_filled_and_lowest_empty_level_on_the_mesh_from_the_vacuum_eV": [-4.64, -4.38], "distance_to_its_periodic_image_ang": 11.5, "atoms_from_its_middle_ang": ["Re 0.90 0.52 -0.54", "Re -0.90 -0.52 0.54"], "nearest_slab_atoms_ang": ["Se 0.75 0.43 1.96", "Se -2.98 0.23 -0.50", "Se -1.29 -2.69 -0.50", "Mo 0.28 2.19 -2.36", "Mo 2.04 -0.85 -2.36", "Se 1.94 3.01 -0.57", "Se 3.57 0.17 -0.57", "Mo -1.19 -0.69 -2.21", "Se -1.35 3.07 -0.64", "Se 1.98 -2.70 -0.64"]}}, "states_in_HSE06+D3(BJ)": {"flat": {"moment_of_the_cell_muB": 0.0, "highest_filled_and_lowest_empty_level_on_the_mesh_from_the_vacuum_eV": [-4.62, -3.86]}, "heaped": {"moment_of_the_cell_muB": 2.0, "highest_filled_and_lowest_empty_level_on_the_mesh_from_the_vacuum_eV": [-4.46, -3.68]}, "clean slab": {"band_edges_from_the_vacuum_on_a_3x3_mesh_through_Gamma_eV": [-5.72, -3.81]}, "D3's_part_of_heaped_less_flat_which_can_jump_with_coordination_eV": 0.24}, "lone_adatom": {"binding_against_the_free_atom_eV": {"r²SCAN+rVV10": 1.29, "PBEsol": 1.94, "rev-vdW-DF2": 1.39, "HSE06+D3(BJ)": 1.24}, "in_r²SCAN+rVV10": {"each_atom's_nearest_in_the_slab_ang": ["Se 2.34, Se 2.34, Se 2.38, Mo 2.68"], "heights_over_the_clean_slab's_highest_atom_but_H_ang": [1.1], "largest_move_of_a_slab_atom_but_H_ang": 0.39, "bader_charge_e": 0.42, "atoms'_Hirshfeld_moments_muB": [2.0], "moment_of_the_cell_muB": 3.0, "highest_filled_and_lowest_empty_level_on_the_mesh_from_the_vacuum_eV": [-4.78, -4.1]}}, "free_atom's_unpaired_electrons": {"r²SCAN+rVV10": 5.0, "PBEsol": 5.0, "rev-vdW-DF2": 5.0, "HSE06+D3(BJ)": 5.0}, "bulk_metal_cohesive_energy_eV": {"r²SCAN+rVV10": 7.96, "PBEsol": 8.79, "rev-vdW-DF2": 8.08}, "clean_slab_in_r²SCAN+rVV10": {"band_edges_from_the_vacuum_on_a_3x3_mesh_through_Gamma_eV": [-5.58, -4.01]}, "notes_on_the_results": {"doubts": ["With 1 and 2 Re a reacted structure lies lower in r²SCAN+rVV10, so the intact ones that the energies use are only metastable."]}, "run_times": ["relaxations with a learned potential, and not DFT, 6 runs (49 to 50 atoms): 1 to 6 s each on one shared H100.", "search for a cluster's structures on the learned potential PET-MAD-S v1.6.0, 2 runs (49 to 50 atoms): 145 to 191 s each on 8 vCPUs (AMD EPYC).", "search for a cluster's structures on the learned potential PET-OMat-S v1.0.0, 2 runs (49 to 50 atoms): 71 to 272 s each on 8 vCPUs (Intel Xeon).", "r²SCAN+rVV10 points of a first look at a cluster, in the DFT code, 9 runs (49 to 50 atoms): 13 to 27 s each on one H100.", "r²SCAN+rVV10 points of a first look at a cluster (first steps chosen on PET-MAD-S v1.6.0, corrected to them), in the DFT code, 6 runs (49 to 50 atoms): 22 to 34 s each on one H100.", "r²SCAN+rVV10 points of a first look at a cluster (first steps chosen on PET-OMat-S v1.0.0, corrected to them), in the DFT code, 11 runs (49 to 50 atoms): 19 to 28 s each on one H100.", "r²SCAN+rVV10 points that relax a cluster (first steps chosen on PET-MAD-S v1.6.0, corrected to them), in the DFT code, 4 runs (49 to 50 atoms): 18 to 25 s each on one H100.", "r²SCAN+rVV10 points that relax a cluster (first steps chosen on PET-OMat-S v1.0.0, corrected to them), in the DFT code, 5 runs (49 to 50 atoms): 29 to 58 s each on one H100.", "r²SCAN+rVV10 points that relax a cluster, in the DFT code, 2 runs (50 atoms): 13 to 15 s each on one H100.", "r²SCAN+rVV10 points that relax a cluster, with the search for lower states (first steps chosen on PET-MAD-S v1.6.0, corrected to them), in the DFT code, 3 runs (49 to 50 atoms): 27 to 33 s each on one H100.", "r²SCAN+rVV10 points that relax a cluster, with the search for lower states (first steps chosen on PET-OMat-S v1.0.0, corrected to them), in the DFT code, 2 runs (49 to 50 atoms): 32 to 60 s each on one H100.", "r²SCAN+rVV10 points that relax a cluster, with the search for lower states, in the DFT code (50 atoms): 42 s on one H100.", "PBEsol points that relax a cluster, with the search for lower states (first steps chosen on PET-OMat-S v1.0.0, corrected to them), in the DFT code, 2 runs (49 to 50 atoms): 23 to 36 s each on one H100.", "rev-vdW-DF2 points that relax a cluster, with the search for lower states (first steps chosen on PET-OMat-S v1.0.0, corrected to them), in the DFT code, 2 runs (49 to 50 atoms): 27 to 47 s each on one H100.", "HSE06+D3(BJ) single point of a cluster on its slab, with the search for lower states, in the DFT code, 3 runs (49 to 50 atoms): 62 to 64 s each on one H100.", "r²SCAN+rVV10 single points of a cluster lifted off its slab, with the search for lower states, in the DFT code, 2 runs (2 atoms): 14 to 15 s each on one H100.", "PBEsol points that relax a cluster, with the search for lower states (first steps chosen on PET-MAD-S v1.6.0, corrected to them), in the DFT code (50 atoms): 24 s on one H100.", "rev-vdW-DF2 points that relax a cluster, with the search for lower states (first steps chosen on PET-MAD-S v1.6.0, corrected to them), in the DFT code (50 atoms): 27 s on one H100.", "r²SCAN+rVV10 scan of a sheet's lattice constant in the DFT code (3 atoms): 17 s on 8 vCPUs (AMD EPYC).", "r²SCAN+rVV10 relaxation of a clean slab (48 atoms): 261 s on 16 vCPUs (AMD EPYC).", "test of whether clusters break a slab's bonds, on the learned potential PET-MAD-S v1.6.0 (52 atoms): 59 s on 4 vCPUs (Intel Xeon).", "test of whether clusters break a slab's bonds, on the learned potential PET-OMat-S v1.0.0 (52 atoms): 44 s on 4 vCPUs (Intel Xeon).", "drawing of a cluster's random starts, 14 runs (49 to 54 atoms): 2 to 4 s each on 4 vCPUs (AMD EPYC, Intel Xeon).", "PBEsol scan of a sheet's lattice constant in the DFT code (3 atoms): 14 s on 8 vCPUs (AMD EPYC).", "PBEsol relaxation of a clean slab, 2 runs (48 atoms): 10 to 59 s each on 16 vCPUs (AMD EPYC).", "rev-vdW-DF2 scan of a sheet's lattice constant in the DFT code (3 atoms): 22 s on 8 vCPUs (AMD EPYC).", "rev-vdW-DF2 relaxation of a clean slab, 2 runs (48 atoms): 15 to 73 s each on 16 vCPUs (AMD EPYC).", "r²SCAN+rVV10 single point of a clean slab, with the search for lower states, in the DFT code (48 atoms): 196 s on 16 vCPUs (AMD EPYC).", "r²SCAN+rVV10 states of a free atom in the DFT code (1 atoms): 34 s on 8 vCPUs (AMD EPYC).", "r²SCAN+rVV10 relaxation of a bulk metal in the DFT code (2 atoms): 15 s on 8 vCPUs (AMD EPYC).", "r²SCAN+rVV10 single point of a clean slab, for its band edges, in the DFT code (48 atoms): 8 s on one H100.", "PBEsol single point of a clean slab, with the search for lower states, in the DFT code (48 atoms): 48 s on 16 vCPUs (AMD EPYC).", "PBEsol states of a free atom in the DFT code (1 atoms): 11 s on 8 vCPUs (AMD EPYC).", "PBEsol relaxation of a bulk metal in the DFT code (2 atoms): 9 s on 8 vCPUs (AMD EPYC).", "rev-vdW-DF2 single point of a clean slab, with the search for lower states, in the DFT code (48 atoms): 58 s on 16 vCPUs (AMD EPYC).", "rev-vdW-DF2 states of a free atom in the DFT code (1 atoms): 17 s on 8 vCPUs (AMD EPYC).", "rev-vdW-DF2 relaxation of a bulk metal in the DFT code (2 atoms): 11 s on 8 vCPUs (AMD EPYC).", "HSE06+D3(BJ) single point of a clean slab, with the search for lower states, in the DFT code (48 atoms): 37 s on one H200.", "HSE06+D3(BJ) states of a free atom in the DFT code (1 atoms): 40 s on 8 vCPUs (AMD EPYC 9755).", "HSE06+D3(BJ) single point of a clean slab, for its band edges, in the DFT code (48 atoms): 8 s on one H200."]}